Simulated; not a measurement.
{"formula": "Zr5RhSb3", "space_group": "P6_3/mcm", "property": "plasma frequency and Fermi velocity", "method": {"name": "r²SCAN", "program": "The DFT code and BoltzTraP2 26.3.1", "known_error": "In our tests on 28 metals, its plasma frequencies missed the measured ones by 13% in the median and were mostly too high, most of all in the magnets Fe and FeSn, at 1.7 and 2.6 times the measured."}, "notes": ["BoltzTraP2 interpolated the bands from 324 irreducible k-points. The sums over the Fermi surface are at 300 K, without spin–orbit coupling. The plasma frequency is Drude's, unscreened. All electrons are taken to have one mean free path λ, which isn't calculated. Correlations that make electrons heavier are left out."], "structure": {"cell": {"a": 8.686, "c": 5.833}, "sites": [["Zr", "4d", "1/3", "2/3", 0], ["Zr", "6g", 0.2611, 0, 0.25], ["Rh", "2b", 0, 0, 0], ["Sb", "6g", 0.6107, 0, 0.25]], "relaxed_in": "r²SCAN", "starting_structure": "a guess, made by putting other elements into another crystal's structure, and relaxing or resizing it with learned potentials"}, "values": {"plasma_frequency_eV": 2.72, "rms_fermi_velocity_1e5_m_per_s": 2.58, "resistivity_times_mean_free_path_1e-16_ohm_m2": 18.7, "lowest_plasma_frequency_eV": 2.21, "highest_plasma_frequency_eV": 3.52, "resistivity_times_mean_free_path_along_best_axis_1e-16_ohm_m2": 12.0, "resistivity_times_mean_free_path_along_worst_axis_1e-16_ohm_m2": 26.2}, "ground_state": {"method": "r²SCAN", "program": "dft", "energy_above_hull_meV_per_atom": 47, "magnetic_order": "none"}, "notes_on_the_results": {"notes": ["The plasma frequency is 2.21 eV in the ab plane and 3.52 along c, with a root mean square of 2.72. On their own k-mesh, these sums have 0.90 states per eV and atom at the Fermi level.", "The resistivity times λ is 26.2 × 10⁻¹⁶ Ω m² in the ab plane and 12.0 along c, with a harmonic mean of 18.7."]}, "run_times": {"this_property": ["r²SCAN single point with band energies, 7 runs (18 atoms, 175 k-points): from 14 s (bands at 30 k-points) to 69 s (bands at 320 k-points) on 16 vCPUs (Intel Xeon), summing to 5.1 min.", "BoltzTraP2, band interpolation and Boltzmann transport, 4 runs (18 atoms): from 2 s (11 bands, 30 irreducible k-points) to 4 s (11 bands, 324 irreducible k-points) on 4 vCPUs (Intel Xeon), summing to 12 s.", "Together these used 83 vCPU-minutes."]}}